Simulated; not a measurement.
{"material": "Fd-3m ZrW₂(100) on Cmcm InI(010)", "family": "metals on semiconductors and insulators", "design": {"substrate": "InI", "film": "ZrW2", "fit": 1}, "method": "One abrupt interface between two stoichiometric slabs in vacuum, at 0 K, with the film strained to the substrate. Each crystal was relaxed beforehand in r²SCAN+rVV10 in VASP. The learned potential PET-MAD ranked its faces and endings, and with D3 chose the arrangement, and but for a ferromagnet set the film's thinning and inner displacements and each slab's far face, which DFT holds as they are. r²SCAN+rVV10 in our DFT code (PAW, 480 eV, dipole correction) relaxed up to 6 Å on each side of the interface, and the same atoms of each slab alone, for up to three pairs of endings. The values are those of the pair with the highest work of separation less what its two cuts cost in the potential. Band edges are those of the unstrained bulk crystals in HSE06, plus any spin–orbit shift from r²SCAN in VASP, lined up by the atoms' potentials in each slab's middle, and followed to the interface along any field there.", "check_against_measurements": {"summary": "The barriers were compared with published measurements on 249 pairs, whatever face was measured and with a pair's two barriers related by its measured gap, and were 0.45 eV off for electrons and 0.53 for holes (root mean square), with the largest misses on wide gaps. Their differences between two substrates under one metal beat predicting none, though for electrons only narrowly without the gaps of over 5 eV, but those between two metals on one substrate didn't: they were 0.44 eV off against 0.38, though 70% of those measured at 0.2 eV or more had the right sign. The works were compared with those of 62 pairs, mostly from liquid drops on ceramics or glass and then raised by 28% (the median by which the solid metals' calculated surface energies exceed their liquids' measured surface tensions), and were 0.76 J/m² too high on average, most of all on nitrides, SiC and diamond, and their differences were worse than predicting none (1.04 against 0.54 J/m²). The dipole is unchecked. Where two metals' barriers were calculated to differ by 0.65 eV or more, the measured difference was typically a third of that, so a ranking of metals is the calculation's, and may not hold in real contacts. The 25 electron barriers that were calculated at 0.6 eV or less, with 1.5 eV or more for holes, were 0.5 eV too low on average. About a fifth of the library was added after this comparison: most of its magnets, ordered alloys and semimetals, every crystal of over 24 atoms, and those with Pr, Nd or a noble gas. Eleven electron barriers with those metals, seven of them Cr's, were then 0.77 eV off, or 0.43 without Cr on BN, which was 2.2 eV too low. Three more were stopped unfinished.", "properties": {"electron barrier": {"bar": "missed, with an error in a change of substrate of 0.63 eV, against a bar of 0.40 and 1.31 for predicting no change", "least_change_taken_as_resolved": "0.65 eV"}, "hole barrier": {"bar": "missed, with an error in a change of substrate of 0.80 eV, against a bar of 0.40 and 1.71 for predicting no change", "least_change_taken_as_resolved": "0.8 eV"}}, "failed": {"a barrier's change between two metals on one substrate": "an error of 0.44 eV, against a bar of 0.40 and 0.38 for predicting no change", "work of separation": "an error in a change of 1.04 J/m², against a bar of 0.45 and 0.54 for predicting no change"}}, "warnings": ["Nothing tests whether the two crystals would react, or whether this interface could be grown. Other faces, endings or oxygen contents can give very different values."], "caution": "Some of these results are doubtful; see the notes after them.", "substrate": {"formula": "InI", "space_group": "Cmcm", "lattice_lengths_A": [4.852, 12.628, 4.711], "face": "(010)", "cells_in_the_ending": 1, "outer_planes_before_relaxing": "In, I at 0.6 Å", "hse06_gap_eV": 1.42, "spin_orbit_coupling_included": true, "bare_ionisation_energy_eV": 4.67, "bare_electron_affinity_eV": 3.26}, "film": {"formula": "ZrW2", "space_group": "Fd-3m", "lattice_lengths_A": [7.607, 7.607, 7.607], "face": "(100)", "cells_in_the_ending": 1, "outer_planes_before_relaxing": "W₂, Zr at 1.0 Å, W₂ at 1.9 Å, Zr at 2.9 Å", "bare_work_function_eV": 4.19}, "fit": "4 cells of ZrW₂(100) on 5 of InI(010), with [01-1] along [10-2], in 114.3 Å² and 164 atoms; the film is strained by +0.9% and −2.1% in the plane and +0.6% along its normal", "values": {"electron_barrier_eV": 0.45, "hole_barrier_eV": 0.97, "work_of_separation_J_per_m2": 2.19, "shortest_distance_across_A": 2.82, "interface_dipole_eV": 0.48}, "standard_errors": {}, "definitions": {"electron_barrier_eV": "The substrate's conduction edge less the Fermi level.", "hole_barrier_eV": "The Fermi level less the substrate's valence edge.", "work_of_separation_J_per_m2": "The energy to part the interface into two relaxed slabs, with the film still strained.", "shortest_distance_across_A": "The shortest distance between an atom of the substrate and one of the film.", "interface_dipole_eV": "How far joining raises the film's levels against the substrate's, from where a common vacuum level puts them."}, "search": ["the learned potential PET-MAD, with D3's dispersion, relaxed 32 placings of 2 pairs of endings, and has a work of separation of 2.13 J/m² for this one", "InI ends, before relaxing and in one cell of its face, in In, I at 0.6 Å", "ZrW₂ ends, before relaxing and in one cell of its face, in W₂, Zr at 1.0 Å, W₂ at 1.9 Å, Zr at 2.9 Å"], "other_endings": ["in the same DFT with ZrW₂ ending in Zr, W₂ at 1.0 Å, Zr at 1.9 Å, W₂ at 2.9 Å, which ranks 0.45 J/m² behind: electron barrier 0.22 eV, hole barrier 1.20 eV, dipole +0.25 eV and work of separation 1.75 J/m²"], "bonding": "shortest distance across 2.82 Å (W–I, the film's atom first); contacts within 1.17 times their covalent radii and 0.7 Å of both atoms' shortest: W–I 7.0 per nm² at 2.82–2.97 Å, W–In 22.7 per nm² at 2.87–3.35 Å, Zr–In 7.9 per nm² at 2.98–3.35 Å", "structure": {"cell_A": [[-9.422, 4.852, 0.0], [-4.711, -9.704, 0.0], [0.0, 0.0, 50.4]], "symbols": "In I I In In I I In In I I In In I I In In I I In In I I In In I I In In I I In In I I In In I I In In I I In In I I In In I I In In I I In In I I In In I I In In I I In In I I In In I I In In I I In Zr W W Zr W W Zr W W Zr W W Zr W W Zr W W Zr W W Zr W W Zr W W Zr W W Zr W W Zr W W Zr W W Zr W W Zr W W Zr W W Zr W W Zr W W Zr W W Zr W W Zr W W Zr W W Zr W W Zr W W Zr W W Zr W W Zr W W Zr W W", "substrate_atoms": 80, "positions_from_the_learned_potential_A": [[-8.24, -0.0, 6.69], [-5.88, -2.42, 7.26], [-8.24, -4.85, 9.9], [-5.9, -2.44, 10.47], [-8.24, -2.43, 12.99], [-5.89, -0.0, 13.58], [-8.24, -2.43, 16.2], [-5.89, -4.85, 16.79], [-8.24, -0.0, 19.3], [-5.89, -2.43, 19.89], [-8.24, -4.85, 22.51], [-5.89, -2.43, 23.1], [-8.14, -2.58, 25.61], [-5.97, -0.13, 26.1], [-8.95, -2.91, 28.84], [-6.86, -2.46, 30.88], [-12.95, -4.85, 6.69], [-5.88, 2.43, 7.26], [-8.24, 0.0, 9.9], [-5.9, 2.42, 10.47], [-8.24, 2.43, 12.99], [-10.6, -4.85, 13.58], [-8.24, 2.43, 16.2], [-5.89, 0.0, 16.79], [-12.96, -4.85, 19.3], [-5.89, 2.43, 19.89], [-8.24, 0.0, 22.51], [-5.89, 2.43, 23.1], [-8.35, 2.11, 25.5], [-11.0, -5.25, 26.71], [-8.29, 1.03, 29.05], [-4.83, 2.36, 30.83], [-3.52, -0.0, 6.69], [-10.59, 2.43, 7.26], [-3.53, -4.85, 9.9], [-1.18, -2.44, 10.47], [-3.53, -2.43, 12.99], [-1.18, -0.0, 13.58], [-3.53, -2.43, 16.2], [-10.6, 0.0, 16.79], [-3.53, -0.0, 19.3], [-10.6, 2.43, 19.89], [-3.53, -4.85, 22.51], [-1.18, -2.43, 23.1], [-3.44, -2.66, 25.56], [-1.05, 0.02, 26.34], [-3.55, -1.25, 29.02], [-11.71, 0.12, 30.9], [-8.24, -4.85, 6.69], [-5.88, -7.27, 7.26], [-3.53, 0.0, 9.9], [-5.9, -7.29, 10.47], [-8.24, -7.28, 12.99], [-5.89, -4.85, 13.58], [-8.24, -7.28, 16.2], [-1.18, 0.0, 16.79], [-8.24, -4.85, 19.3], [-5.89, -7.28, 19.89], [-3.53, 0.0, 22.51], [-5.89, -7.28, 23.1], [-8.14, -7.66, 25.66], [-5.73, -4.8, 26.13], [-7.36, -6.69, 28.93], [-0.05, -0.09, 30.82], [-3.52, -4.85, 6.69], [-10.59, -2.42, 7.26], [-12.95, -4.85, 9.9], [-10.61, -2.44, 10.47], [-12.96, -2.43, 12.99], [-10.6, -0.0, 13.58], [-3.53, -7.28, 16.2], [-10.6, -4.85, 16.79], [-3.53, -4.85, 19.3], [-10.6, -2.43, 19.89], [-12.96, -4.85, 22.51], [-10.6, -2.43, 23.1], [-13.01, -2.6, 25.49], [-10.7, -0.1, 26.19], [-3.45, -6.9, 28.97], [-11.49, -5.39, 29.6], [-12.92, -2.42, 43.71], [-10.56, -0.63, 42.95], [-3.5, -4.24, 42.96], [-8.21, 1.2, 42.03], [-12.34, -1.23, 41.08], [-11.16, 1.21, 41.09], [-9.4, -1.23, 40.14], [-4.69, -6.68, 39.17], [-9.39, 1.8, 39.17], [-11.75, -0.01, 38.21], [-8.81, -0.01, 37.26], [-9.99, -2.44, 37.26], [-10.58, 2.42, 36.32], [-10.57, -0.62, 35.34], [-3.51, -4.26, 35.35], [-10.58, -3.65, 34.36], [-12.34, -1.23, 33.43], [-11.14, 1.23, 33.5], [-9.39, -1.21, 32.51], [-4.75, -6.65, 31.58], [-9.4, 1.78, 31.52], [-8.21, -4.84, 43.71], [-5.85, -3.05, 42.95], [-8.21, -1.82, 42.96], [-3.5, -1.22, 42.03], [-7.63, -3.65, 41.08], [-6.45, -1.22, 41.09], [-4.69, -3.65, 40.14], [-9.4, -4.25, 39.17], [-4.68, -0.62, 39.17], [-7.04, -2.44, 38.21], [-4.1, -2.44, 37.26], [-5.28, -4.86, 37.26], [-5.86, -0.01, 36.31], [-5.87, -3.05, 35.33], [-8.23, -1.84, 35.34], [-5.87, -6.08, 34.37], [-7.66, -3.66, 33.42], [-6.45, -1.2, 33.48], [-4.68, -3.67, 32.54], [-9.47, -4.15, 31.49], [-4.69, -0.64, 31.51], [-10.57, 2.43, 43.71], [-8.21, 4.22, 42.95], [-5.85, -9.1, 42.96], [-10.57, -3.65, 42.03], [-9.98, 3.62, 41.08], [-13.52, -3.65, 41.09], [-7.04, 3.63, 40.14], [-2.34, -1.83, 39.17], [-11.75, -3.05, 39.17], [-14.11, -4.86, 38.21], [-11.17, -4.86, 37.26], [-7.63, 2.41, 37.26], [-12.93, -2.44, 36.3], [-12.92, -5.47, 35.34], [-5.87, -9.11, 35.34], [-8.21, 1.2, 34.39], [-9.99, 3.61, 33.47], [-13.52, -3.65, 33.43], [-11.76, -6.07, 32.56], [-2.34, -1.83, 31.49], [-11.7, -3.05, 31.54], [-5.86, 0.01, 43.71], [-3.5, 1.8, 42.95], [-10.56, -6.67, 42.96], [-5.86, -6.08, 42.03], [-5.27, 1.2, 41.08], [-8.81, -6.07, 41.09], [-2.33, 1.2, 40.14], [-7.05, 0.6, 39.17], [-7.04, -5.47, 39.17], [-9.4, -7.29, 38.21], [-6.45, -7.29, 37.26], [-2.92, -0.01, 37.26], [-8.22, -4.87, 36.29], [-8.21, -7.89, 35.33], [-10.57, -6.68, 35.33], [-3.51, -1.23, 34.37], [-5.27, 1.19, 33.45], [-8.79, -6.07, 33.39], [-2.32, 1.18, 32.51], [-7.06, 0.57, 31.53], [-6.96, -5.54, 31.54]], "relaxed_positions_A": [[-8.24, -0.0, 6.69], [-5.88, -2.42, 7.26], [-8.24, -4.85, 9.9], [-5.9, -2.44, 10.47], [-8.24, -2.43, 12.99], [-5.89, 0.0, 13.58], [-8.24, -2.43, 16.2], [-5.89, -4.85, 16.79], [-8.24, 0.0, 19.3], [-5.89, -2.43, 19.89], [-8.24, -4.85, 22.51], [-5.89, -2.43, 23.1], [-8.14, -2.6, 25.7], [-5.96, -0.14, 26.09], [-8.97, -2.72, 28.98], [-6.78, -2.49, 30.81], [-12.95, -4.85, 6.69], [-5.88, 2.43, 7.26], [-8.24, 0.0, 9.9], [-5.9, 2.42, 10.47], [-8.24, 2.43, 12.99], [-10.6, -4.85, 13.58], [-8.24, 2.43, 16.2], [-5.89, 0.0, 16.79], [-12.96, -4.85, 19.3], [-5.89, 2.43, 19.89], [-8.24, 0.0, 22.51], [-5.89, 2.43, 23.1], [-8.34, 2.07, 25.54], [-10.96, -5.18, 26.73], [-8.21, 1.17, 28.94], [-4.79, 2.32, 30.83], [-3.52, -0.0, 6.69], [-10.59, 2.43, 7.26], [-3.53, -4.85, 9.9], [-1.18, -2.44, 10.47], [-3.53, -2.43, 12.99], [-1.18, 0.0, 13.58], [-3.53, -2.43, 16.2], [-10.6, 0.0, 16.79], [-3.53, 0.0, 19.3], [-10.6, 2.43, 19.89], [-3.53, -4.85, 22.51], [-1.18, -2.43, 23.1], [-3.45, -2.6, 25.67], [-1.04, 0.05, 26.28], [-3.51, -1.17, 28.96], [-11.7, 0.15, 30.83], [-8.24, -4.85, 6.69], [-5.88, -7.27, 7.26], [-3.53, 0.0, 9.9], [-5.9, -7.29, 10.47], [-8.24, -7.28, 12.99], [-5.89, -4.85, 13.58], [-8.24, -7.28, 16.2], [-1.18, 0.0, 16.79], [-8.24, -4.85, 19.3], [-5.89, -7.28, 19.89], [-3.53, 0.0, 22.51], [-5.89, -7.28, 23.1], [-8.17, -7.68, 25.67], [-5.73, -4.77, 26.14], [-7.44, -6.56, 28.94], [-0.09, -0.1, 30.79], [-3.52, -4.85, 6.69], [-10.59, -2.42, 7.26], [-12.95, -4.85, 9.9], [-10.61, -2.44, 10.47], [-12.96, -2.43, 12.99], [-10.6, 0.0, 13.58], [-3.53, -7.28, 16.2], [-10.6, -4.85, 16.79], [-3.53, -4.85, 19.3], [-10.6, -2.43, 19.89], [-12.96, -4.85, 22.51], [-10.6, -2.43, 23.1], [-13.0, -2.58, 25.51], [-10.68, -0.09, 26.16], [-3.43, -6.8, 28.99], [-11.52, -5.49, 29.58], [-12.92, -2.43, 43.69], [-10.56, -0.64, 42.93], [-3.49, -4.26, 42.94], [-8.21, 1.19, 42.01], [-12.33, -1.24, 41.06], [-11.16, 1.19, 41.07], [-9.39, -1.24, 40.12], [-4.69, -6.69, 39.15], [-9.38, 1.79, 39.15], [-11.75, -0.02, 38.19], [-8.8, -0.03, 37.24], [-9.98, -2.45, 37.24], [-10.57, 2.4, 36.29], [-10.57, -0.65, 35.32], [-3.51, -4.28, 35.33], [-10.57, -3.65, 34.35], [-12.34, -1.24, 33.38], [-11.14, 1.21, 33.46], [-9.4, -1.21, 32.48], [-4.78, -6.7, 31.52], [-9.4, 1.78, 31.49], [-8.2, -4.86, 43.69], [-5.85, -3.07, 42.93], [-8.2, -1.83, 42.94], [-3.5, -1.24, 42.01], [-7.62, -3.67, 41.06], [-6.45, -1.23, 41.07], [-4.68, -3.66, 40.12], [-9.4, -4.27, 39.15], [-4.67, -0.63, 39.15], [-7.04, -2.45, 38.19], [-4.09, -2.45, 37.24], [-5.27, -4.88, 37.24], [-5.86, -0.03, 36.28], [-5.87, -3.06, 35.32], [-8.23, -1.85, 35.32], [-5.86, -6.09, 34.37], [-7.65, -3.67, 33.36], [-6.46, -1.23, 33.43], [-4.67, -3.67, 32.55], [-9.52, -4.19, 31.46], [-4.67, -0.66, 31.48], [-10.56, 2.42, 43.69], [-8.2, 4.21, 42.93], [-5.84, -9.11, 42.94], [-10.56, -3.66, 42.01], [-9.98, 3.61, 41.06], [-13.51, -3.66, 41.07], [-7.04, 3.61, 40.12], [-2.33, -1.84, 39.15], [-11.74, -3.06, 39.15], [-14.1, -4.88, 38.19], [-11.16, -4.88, 37.24], [-7.63, 2.4, 37.24], [-12.92, -2.45, 36.27], [-12.92, -5.48, 35.33], [-5.86, -9.12, 35.33], [-8.22, 1.18, 34.36], [-9.99, 3.6, 33.45], [-13.51, -3.65, 33.4], [-11.76, -6.1, 32.55], [-2.35, -1.84, 31.47], [-11.72, -3.13, 31.47], [-5.85, -0.01, 43.69], [-3.49, 1.79, 42.93], [-10.56, -6.68, 42.94], [-5.85, -6.09, 42.01], [-5.27, 1.19, 41.06], [-8.8, -6.08, 41.07], [-2.32, 1.19, 40.12], [-7.04, 0.59, 39.15], [-7.03, -5.49, 39.15], [-9.39, -7.3, 38.19], [-6.45, -7.3, 37.24], [-2.92, -0.02, 37.24], [-8.21, -4.87, 36.27], [-8.21, -7.9, 35.32], [-10.56, -6.68, 35.32], [-3.5, -1.24, 34.37], [-5.27, 1.18, 33.44], [-8.79, -6.08, 33.38], [-2.31, 1.16, 32.52], [-7.03, 0.6, 31.5], [-6.91, -5.55, 31.54]], "largest_force_eV_per_A": 0.054}, "notes_on_the_results": {"known_limit": "The crystals have begun to react or mix, which the values include, where atoms have lost at least half of their shortest bonds to their own crystal and are bonded to the other: 3 In of InI (from I to W) and 1 I of InI (from In to W). Against measurements of liquid metals on crystals with a gap, this method's works of separation did worse than predicting no change. They are those of ideal, clean faces, and can be many times the measured ones, above all on diamond, SiC and nitrides. Where a line on other endings gives only their values, their warnings weren't printed. Such an ending may have a field, charge in its bands, next to no gap or rearranged atoms, as about half of those in a test of junctions did. Our DFT code often warns that a k-mesh, which is shifted off Γ, lacks the crystal's symmetry. For 107 bulk crystals with that warning, the HSE06 gaps were within 0.1 eV of VASP's. Its effect on the slabs is untested.", "warnings": ["The interface has rearranged, moving an atom of In in InI by 2.9 Å. The work includes that, and another search could end elsewhere."]}, "run_times": ["structure search with the learned potential PET-MAD and D3 (164 atoms): 415 s on 16 vCPUs (AMD EPYC).", "r²SCAN+rVV10 potentials and edges of a bulk crystal in our DFT code (4 atoms): 4 s on 16 vCPUs (AMD EPYC).", "HSE06 band edges of a bulk crystal in our DFT code (4 atoms): 8 s on 16 vCPUs (AMD EPYC).", "r²SCAN+rVV10 relaxation of a slab in our DFT code, 5 runs (80 to 164 atoms): 46 to 1,301 s each on 16 vCPUs (AMD EPYC, Intel Xeon).", "r²SCAN+rVV10 single point of a slab in our DFT code, 2 runs (164 atoms): 462 to 471 s each on 60 vCPUs (AMD EPYC).", "r²SCAN+rVV10 single point of a slab in our DFT code, 3 runs (80 to 84 atoms): 81 to 177 s each on 16 vCPUs (AMD EPYC, Intel Xeon)."]}